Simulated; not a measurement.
{"property": "segregation of a dopant, solute or vacancy to a planar fault", "host": "ZnTe", "host_structure": "zinc-blende", "fault": "coherent twin boundary on (1 1 1)", "guest": "Be on a site of Zn, neutral", "series": ["Guests on sites of Zn at the coherent twin boundary on (1 1 1) in zinc-blende ZnTe"], "definition": "A segregation energy is that of the cell with the guest at a site, less that with it at the reference, 8.4 Å from the fault's middle. A negative one means that the fault binds the guest. The twin is a rotated one, which keeps the crystal's polarity. The record is for this charge alone, which needn't be the stable one.", "method": "r²SCAN, with plane waves and PAW, in a fixed periodic cell of 240 sites, in which the faults lie 18 Å apart and the guest 15.0 Å from its images. The learned potential PET-MAD, which knows no charge, relaxed 20 starts, with the guest or its neighbours pushed off each site. r²SCAN relaxed every atom, from each ideal site, shaken and without symmetry. The plane waves faded out smoothly about a cutoff of 360 eV, with Gaussian smearing of 0.01 eV, and energies are taken to zero width. The k-mesh was 2×2×1, shifted off Γ. The DFT code's search for lower electronic states ran on each final structure, and included magnetic ones. HSE06 and PBEsol repeated the main sites as single points on r²SCAN's structures, at 300 and 300 eV. The structures were scaled by 0.992 for PBEsol, which brings the pure host to that functional's own volume. There is no spin–orbit coupling, and no vibration or temperature. Neighbours are listed out to 3.23 Å, or to 1.22 times the nearest one's distance if that is more.", "known_errors": "No segregation energy has been checked against a measurement. Wider or longer cells moved ten guests' energies by 0.003 eV (3%) on average, and at most by 0.019. A search with about three times the starts, and harder shakes, changed one of 32 cases drawn at random by over 0.01 eV: an interstitial H, by 0.08. None of those guests had a lone pair.", "segregation_energy_on_the_site_nearest_the_fault's_middle_eV": {"r2SCAN": 0.015, "HSE06": 0.016, "PBEsol": 0.014}, "agreement": "The methods agree on the sign. They span 0.002, or 13% of their mean size.", "lowest_site_near_the_fault": {"height_ang": 2.22, "segregation_energy_eV": {"r2SCAN": 0.0, "HSE06": -0.001, "PBEsol": -0.003}}, "sites": [{"height_ang": -1.33, "segregation_energy_eV": {"r2SCAN": 0.015, "HSE06": 0.016, "PBEsol": 0.014}, "r2SCAN": {"without_the_guest": {"stacking": "hexagonal", "neighbours_ang": "3 Te at 2.649, 1 Te at 2.657", "bader_charge_e": 0.61}, "neighbours_ang": "3 Te at 2.498, 1 Te at 2.510", "move_off_the_site_ang": 0.0, "bader_charge_e": 1.56, "gap_on_a_mesh_that_misses_the_band_edges_eV": 2.42}}, {"height_ang": 2.22, "segregation_energy_eV": {"r2SCAN": 0.0, "HSE06": -0.001, "PBEsol": -0.003}, "r2SCAN": {"without_the_guest": {"stacking": "cubic", "neighbours_ang": "4 Te at 2.648", "bader_charge_e": 0.61}, "neighbours_ang": "1 Te at 2.492, 3 Te at 2.498", "move_off_the_site_ang": 0.0, "bader_charge_e": 1.56, "gap_on_a_mesh_that_misses_the_band_edges_eV": 2.42}}, {"height_ang": -4.86, "segregation_energy_eV": {"r2SCAN": 0.001}, "r2SCAN": {"without_the_guest": {"stacking": "cubic", "neighbours_ang": "4 Te at 2.648", "bader_charge_e": 0.61}, "neighbours_ang": "4 Te at 2.497", "move_off_the_site_ang": 0.0, "bader_charge_e": 1.56, "gap_on_a_mesh_that_misses_the_band_edges_eV": 2.42}}, {"height_ang": 5.74, "segregation_energy_eV": {"r2SCAN": 0.0}, "r2SCAN": {"without_the_guest": {"stacking": "cubic", "neighbours_ang": "4 Te at 2.648", "bader_charge_e": 0.61}, "neighbours_ang": "4 Te at 2.496", "move_off_the_site_ang": 0.0, "bader_charge_e": 1.56, "gap_on_a_mesh_that_misses_the_band_edges_eV": 2.42}}, {"height_ang": -8.39, "role": "the reference", "stands_at_eV": 0.0, "r2SCAN": {"without_the_guest": {"stacking": "cubic", "neighbours_ang": "4 Te at 2.648", "bader_charge_e": 0.61}, "neighbours_ang": "4 Te at 2.497", "move_off_the_site_ang": 0.0, "bader_charge_e": 1.56, "gap_on_a_mesh_that_misses_the_band_edges_eV": 2.42}}], "change_in_the_fault's_energy_for_each_percent_of_those_sites_mJ_per_m2": {"about": "It's an estimate for dilute guests spread at random, with no segregation. One part sums the energies on the 3 atomic planes of Zn nearest the fault, and is uncertain by about 0.1, from the reference alone. The other is from the fault's own stress, as each per cent changes the lattice by −0.075%, taken as alike along all axes.", "r2SCAN": 0.0, "its_parts": {"from_the_sites": 0.2, "from_the_lattice": -0.2}}, "relaxation_volume_at_the_reference_from_the_cell's_pressure_r2SCAN_ang3": -12.8, "clean_fault_r2SCAN": {"energy_mJ_per_m2": 10.8, "expansion_along_the_normal_ang": 0.017, "volume_for_each_site_ang3": 28.6}, "perfect_crystal_r2SCAN": {"space_group": "F-43m (216)", "unstrained_cell_to_which_the_indices_refer": {"a_ang": 6.114, "b_ang": 6.114, "c_ang": 6.114, "alpha": 90.0, "beta": 90.0, "gamma": 90.0}, "bulk_modulus_at_fixed_shape_and_sites_GPa": 50, "unstrained_gap_eV": 1.8}, "structures_r2SCAN": {"about": "The atoms are those nearest the guest, in Å from it, with z along the fault's normal.", "cell_ang": [[12.97, -7.488, 0.0], [0.0, 14.977, 0.0], [0.0, 0.0, 35.335]], "at_a_height_of_-1.33_ang": ["Be 0.000 0.000 0.000", "Te 2.039 1.177 -0.832", "Te -0.001 -2.355 -0.832", "Te -2.040 1.178 -0.832", "Te 0.000 0.000 2.510", "Zn -2.138 1.234 -3.489", "Zn 2.138 1.235 -3.490", "Zn 0.000 -2.469 -3.490", "Zn 4.278 -0.005 0.004", "Zn 2.143 -3.702 0.003", "Zn 2.135 3.708 0.004", "Zn -2.144 -3.703 0.004", "Zn -4.279 -0.005 0.003", "Zn -2.135 3.709 0.003", "Zn 2.138 1.234 3.509", "Zn 0.000 -2.469 3.508", "Zn -2.139 1.234 3.508"], "at_the_reference": ["Be 0.000 0.000 0.000", "Te 0.000 0.000 2.494", "Te 2.039 1.178 -0.831", "Te 0.000 -2.355 -0.831", "Te -2.040 1.178 -0.830", "Zn 2.138 -1.235 3.488", "Zn -0.001 2.469 3.488", "Zn -2.138 1.234 -3.489", "Zn 2.137 1.234 -3.489", "Zn -2.139 -1.234 3.488", "Zn 0.000 -2.468 -3.489", "Zn 4.279 -0.002 -0.001", "Zn 2.141 -3.705 -0.002", "Zn 2.138 3.707 -0.001", "Zn -2.142 -3.705 -0.001", "Zn -4.280 -0.002 -0.002", "Zn -2.139 3.708 -0.002"]}, "run_times": ["r²SCAN relaxation of the perfect crystal, in the DFT code (2 atoms): 9 s on 8 vCPUs (AMD EPYC).", "r²SCAN relaxation of a fault, with single points of it and of the perfect crystal, in the DFT code (20 atoms): 104 s on 16 vCPUs (Intel Xeon).", "a search of a guest's sites and forms on the learned potential PET-MAD (240 atoms): 91 s on 16 vCPUs (Intel Xeon).", "r²SCAN runs of the wide cell without a guest, in the DFT code, 2 runs (240 atoms): 67 to 395 s each on 16 vCPUs (AMD EPYC, Intel Xeon).", "r²SCAN relaxation and single point of a guest at one site, in the DFT code, 5 runs (240 atoms): 789 to 2,028 s each on 16 vCPUs (AMD EPYC, Intel Xeon).", "HSE06 single points on r²SCAN's structures, in the DFT code (240 atoms): 116 s on one H100.", "PBEsol search for the perfect crystal's volume, in the DFT code (2 atoms): 5 s on 8 vCPUs (AMD EPYC).", "PBEsol single points on r²SCAN's structures, in the DFT code, 3 runs (240 atoms): 413 to 568 s each on 16 vCPUs (AMD EPYC, Intel Xeon)."]}